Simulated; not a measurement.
{"subject": "Diffusion of Si in place of Rh, with one Rh vacancy, along the Σ5 (310)[001] symmetric tilt boundary of RhAl (CsCl type)", "series": ["Vacancies, alone or with a guest, diffusing along the Σ5 (310)[001] symmetric tilt boundary of RhAl (CsCl type), in which the moving element changes", "Diffusion of Si in place of Rh, with one Rh vacancy, along grain boundaries of RhAl (CsCl type), in which the boundary changes"], "method": "Plane-wave PAW r²SCAN, at a cutoff of 450 eV, with no spin–orbit coupling, zero-point energy, tunnelling or entropy. The periodic cell has 156 sites and one defect, 8.9 Å from its images. Its size is fixed, as are the atoms at its second boundary, 12.7 Å away. The perfect crystal's cell has 128 sites, and meshes that are about as dense. A learned potential proposed the defect's forms and the hops between them, some of several atoms at once, within about 4.5 Å of the boundary. An optimiser of ours then relaxed on r²SCAN's forces the forms that might be lowest, and the forms and saddles of the lowest routes, aiming at 0.03 eV/Å, on 5 k-points and with a Gaussian smearing of 0.25 eV. Those runs had no spin. It passed by those of the host's hops that the potential, corrected by the case's DFT results, put about 0.3 eV or more under their route's top. For some lesser hop it found only a path that stays under the route's top, and no saddle. Hops in which atoms pass from site to site in a ring round the cell, or that take an antisite about half its width from the rest of the defect, were left out. Each relaxed hop was traced from end to end, in steps that move no atom by more than about 1 Å, so a short one may have no points but its ends and its top. No frequencies were calculated. Each energy is a single point on 27 k-points, with a search for lower electronic states, extrapolated from a smearing of 0.15 eV. There the program solves a few k-points and interpolates to the rest, and the search's trials take a coarser mesh. The other methods are such single points on r²SCAN's deciding structures, on 27 k-points, scaled to their own volume of RhAl: PBEsol (360 eV, lengths × 0.9977) and RPBE (360 eV, lengths × 1.0142). Lengths, charges and moments are r²SCAN's. A route is a chain of hops that carries Si on without end, at least partly along the named direction, and its migration barrier is its highest point over that defect's lowest form. A guest and its vacancy or extra atom travel together, within about half the cell's width, so routes on which they part are left out. Of the host's atoms only Rh was sent from site to site, so forms and routes with antisites weren't sought, though any that turned up count. They could raise or lower the barrier. Each migration barrier counts from the lowest state in its own cell, so where the boundary binds the mover it can have a higher one than the crystal and still carry more.", "known_errors": "In random cases without a gap, a second search, twice as hard and on another potential, changed the easiest direction's value by 0.03 eV on average (2% of the mean value), and by over 0.1 eV in 4 of 32, and the other direction's by 0.02 eV on average (1% of the mean value), and by over 0.1 eV in 3 of 32. In tests, mostly of metals' grain boundaries, a new search in a cell of about twice the area changed the easiest direction's value by 0.15 eV on average (8% of the mean value), and by over 0.1 eV in 7 of 12, and the other direction's by 0.13 eV on average (6% of the mean value), and by over 0.1 eV in 3 of 11. One ordered boundary or interface at 0 K isn't a real one, which is more disordered and has many routes. ", "lab_check": "Too few measurements could be compared to pass or fail our migration barriers in conducting compounds. The mean error of r²SCAN was 1.56 eV for 3 loosely measured activation energies of guests in films of TiN (205% of their size, with all of ours too high). Such measurements disagree widely, and a film may have open gaps between its grains.", "clean_boundary": {"method": "r²SCAN", "crystal": "CsCl type", "sigma": 5, "disorientation_deg": 36.87, "energy_J_m2": 1.503, "excess_volume_A": 0.47, "work_of_separation_J_m2": 3.5, "roomiest_hole_radius_A": 2.24, "roomiest_hole_radius_in_the_bulk_A": 1.67, "repeat_in_coincidence_cells": 1, "found_by": "A search of 1,000 trials on interatomic potentials, ranked by the learned PET-MAD, varied the grains' slide, the boundary's number of atoms and its repeat, at the crystal's composition. r²SCAN relaxed the lowest candidates, and this is the lowest of those that ended soundly, or the simplest that ties with it."}, "doubts": ["Some of these results are doubtful; see the notes after them."], "in_the_perfect_crystal": [{"defect": "Si in place of Rh, with one Rh vacancy", "searched": {"PET-MAD": {"starts": 20, "forms": 4, "paths": 14}, "r²SCAN": {"forms": 4, "paths": 2}}, "forms": [{"form": "A", "Si": {"neighbours_A": {"Al": [2.61, 2.61, 2.61, 2.61, 2.62, 2.62, 2.63, 2.63], "Rh": [2.81, 2.94, 2.94, 2.94, 2.95]}, "next_atom_beyond_those_A": 4.18, "Voronoi_volume_A3": 13.7, "from_the_nearest_Rh_site_A": 0.04, "Bader_charge_e": -1.51}, "emptiest_Rh_site_before_it_was_emptied": {"neighbours_A": {"Al": [2.58, 2.58, 2.58, 2.58, 2.58, 2.58, 2.58, 2.58], "Rh": [2.98, 2.98, 2.98, 2.98, 2.98, 2.98]}, "next_atom_beyond_those_A": 4.21, "Voronoi_volume_A3": 13.2}, "nearest_atom_to_that_site_now_A": 2.49, "Si_to_that_A": 3.02, "over_the_lowest_form_eV": {"r²SCAN": 0.0}}, {"form": "B", "Si": {"neighbours_A": {"Al": [2.56, 2.56, 2.56, 2.6, 2.7, 2.7, 2.7, 2.87], "Rh": [2.65, 2.65, 2.66, 3.3, 3.3, 3.3]}, "next_atom_beyond_those_A": 3.91, "Voronoi_volume_A3": 13.6, "from_the_nearest_Rh_site_A": 0.41, "Bader_charge_e": -1.01}, "emptiest_Rh_site_before_it_was_emptied": {"neighbours_A": {"Al": [2.58, 2.58, 2.58, 2.58, 2.58, 2.58, 2.58, 2.58], "Rh": [2.98, 2.98, 2.98, 2.98, 2.98, 2.98]}, "next_atom_beyond_those_A": 4.21, "Voronoi_volume_A3": 13.2}, "nearest_atom_to_that_site_now_A": 2.15, "Si_to_that_A": 4.75, "over_the_lowest_form_eV": {"r²SCAN": 0.03}}, {"form": "C", "Si": {"neighbours_A": {"Al": [2.54, 2.55, 2.62, 2.62, 2.62, 2.63, 2.72, 2.72], "Rh": [2.74, 2.75, 2.93, 2.94, 3.2, 3.21]}, "next_atom_beyond_those_A": 4.1, "Voronoi_volume_A3": 13.6, "from_the_nearest_Rh_site_A": 0.23, "Bader_charge_e": -1.15}, "emptiest_Rh_site_before_it_was_emptied": {"neighbours_A": {"Al": [2.58, 2.58, 2.58, 2.58, 2.58, 2.58, 2.58, 2.58], "Rh": [2.98, 2.98, 2.98, 2.98, 2.98, 2.98]}, "next_atom_beyond_those_A": 4.21, "Voronoi_volume_A3": 13.2}, "nearest_atom_to_that_site_now_A": 2.42, "Si_to_that_A": 3.98, "over_the_lowest_form_eV": {"r²SCAN": 0.1}}], "main_hops": [{"hop": 1, "between_forms": ["A", "A"], "atoms_that_move_A": [["Si", 3.06]], "Si_at_the_top": {"neighbours_A": {"Al": [2.26, 2.27, 2.44, 2.44], "Rh": [2.86, 2.86]}, "next_atom_beyond_those_A": 3.37, "Voronoi_volume_A3": 16.6, "Bader_charge_e": -1.55}, "top_over_its_two_ends_eV": {"r²SCAN": [2.43, 2.43]}, "top_over_the_lowest_form_eV": {"r²SCAN": 2.43}}, {"hop": 2, "between_forms": ["A", "C"], "atoms_that_move_A": [["Rh", 3.01]], "Rh_at_the_top": {"neighbours_A": {"Al": [2.32, 2.32, 2.33, 2.33]}, "next_atom_beyond_those_A": 3.28, "Voronoi_volume_A3": 16.9, "Bader_charge_e": -1.74}, "top_over_its_two_ends_eV": {"r²SCAN": [3.54, 3.44]}, "top_over_the_lowest_form_eV": {"r²SCAN": 3.54}}], "lowest_route_in_any_direction": {"hops_in_a_repeat": 5, "repeat_A": 2.98, "highest_hop": 2}}], "at_the_boundary": [{"defect": "Si in place of Rh, with one Rh vacancy", "searched": {"PET-MAD": {"starts": 91, "forms": 124, "paths": 734}, "r²SCAN": {"forms": 49, "paths": 29, "further_tops_looked_at": 18}}, "forms": [{"form": "A", "Si": {"height_A": 0.32, "neighbours_A": {"Rh": [2.29, 2.3], "Al": [2.31]}, "next_atom_beyond_those_A": 2.59, "Voronoi_volume_A3": 15.5, "from_the_nearest_Rh_site_A": 1.96}, "emptiest_Rh_site_before_it_was_emptied": {"height_A": 1.29, "neighbours_A": {"Al": [2.47, 2.47, 2.51, 2.51, 2.69, 2.69], "Rh": [2.59, 2.89, 2.92, 2.98, 2.98]}, "next_atom_beyond_those_A": 3.3, "Voronoi_volume_A3": 14.3}, "nearest_atom_to_that_site_now_A": 1.96, "Si_to_that_A": 1.96, "over_the_lowest_form_eV": {"r²SCAN": 0.0}}, {"form": "B", "Si": {"height_A": 0.21, "neighbours_A": {"Rh": [2.24, 2.26, 2.39, 2.4, 2.57], "Al": [2.47, 2.55, 2.89]}, "next_atom_beyond_those_A": 3.35, "Voronoi_volume_A3": 13.7, "from_the_nearest_Rh_site_A": 1.96}, "emptiest_Rh_site_before_it_was_emptied": {"height_A": 3.06, "neighbours_A": {"Al": [2.5, 2.5, 2.57, 2.57, 2.62, 2.62, 2.64, 2.64], "Rh": [2.92, 2.98, 2.98, 2.98, 3.02, 3.15]}, "next_atom_beyond_those_A": 4.17, "Voronoi_volume_A3": 13.3}, "nearest_atom_to_that_site_now_A": 2.16, "Si_to_that_A": 4.33, "over_the_lowest_form_eV": {"r²SCAN": 0.03}}, {"form": "C", "Si": {"height_A": 0.0, "neighbours_A": {"Rh": [2.34, 2.34, 2.39, 2.79], "Al": [2.46, 2.46, 2.86]}, "next_atom_beyond_those_A": 3.4, "Voronoi_volume_A3": 17.1, "from_the_nearest_Rh_site_A": 1.96}, "emptiest_Rh_site_before_it_was_emptied": {"height_A": 1.29, "neighbours_A": {"Al": [2.47, 2.47, 2.51, 2.51, 2.69, 2.69], "Rh": [2.59, 2.89, 2.92, 2.98, 2.98]}, "next_atom_beyond_those_A": 3.3, "Voronoi_volume_A3": 14.3}, "nearest_atom_to_that_site_now_A": 1.96, "Si_to_that_A": 1.96, "over_the_lowest_form_eV": {"r²SCAN": 0.14}}, {"form": "D", "Si": {"height_A": 0.15, "neighbours_A": {"Rh": [2.24, 2.28, 2.35, 2.4, 2.61], "Al": [2.4, 2.51, 2.88]}, "next_atom_beyond_those_A": 3.37, "Voronoi_volume_A3": 13.3, "from_the_nearest_Rh_site_A": 2.0}, "emptiest_Rh_site_before_it_was_emptied": {"height_A": 1.29, "neighbours_A": {"Al": [2.47, 2.47, 2.51, 2.51, 2.69, 2.69], "Rh": [2.59, 2.89, 2.92, 2.98, 2.98]}, "next_atom_beyond_those_A": 3.3, "Voronoi_volume_A3": 14.3}, "nearest_atom_to_that_site_now_A": 2.38, "Si_to_that_A": 4.65, "over_the_lowest_form_eV": {"r²SCAN": 0.2}}, {"form": "E", "Si": {"height_A": 1.24, "neighbours_A": {"Rh": [2.35, 2.59, 2.63, 2.84], "Al": [2.54, 2.6, 2.65, 2.66, 2.79, 2.8]}, "next_atom_beyond_those_A": 3.21, "Voronoi_volume_A3": 14.2, "from_the_nearest_Rh_site_A": 0.25}, "emptiest_Rh_site_before_it_was_emptied": {"height_A": 2.08, "neighbours_A": {"Al": [2.53, 2.53, 2.57, 2.57, 2.61, 2.61, 2.73, 2.73], "Rh": [2.89, 2.98, 2.98, 3.02, 3.04]}, "next_atom_beyond_those_A": 4.15, "Voronoi_volume_A3": 13.9}, "nearest_atom_to_that_site_now_A": 2.44, "Si_to_that_A": 3.92, "over_the_lowest_form_eV": {"r²SCAN": 0.66}}, {"form": "F", "Si": {"height_A": 2.02, "neighbours_A": {"Rh": [2.43, 2.59, 2.88], "Al": [2.52, 2.63, 2.66, 2.67, 2.68, 2.74, 2.84, 2.84]}, "next_atom_beyond_those_A": 3.32, "Voronoi_volume_A3": 14.2, "from_the_nearest_Rh_site_A": 0.33}, "emptiest_Rh_site_before_it_was_emptied": {"height_A": 1.29, "neighbours_A": {"Al": [2.47, 2.47, 2.51, 2.51, 2.69, 2.69], "Rh": [2.59, 2.89, 2.92, 2.98, 2.98]}, "next_atom_beyond_those_A": 3.3, "Voronoi_volume_A3": 14.3}, "nearest_atom_to_that_site_now_A": 2.31, "Si_to_that_A": 3.82, "over_the_lowest_form_eV": {"r²SCAN": 1.63}}, {"form": "G", "Si": {"height_A": 1.95, "neighbours_A": {"Rh": [2.42, 2.69, 2.98], "Al": [2.61, 2.63, 2.67, 2.68, 2.74, 2.76, 2.82, 2.84]}, "next_atom_beyond_those_A": 3.41, "Voronoi_volume_A3": 15.0, "from_the_nearest_Rh_site_A": 0.25}, "emptiest_Rh_site_before_it_was_emptied": {"height_A": 2.08, "neighbours_A": {"Al": [2.53, 2.53, 2.57, 2.57, 2.61, 2.61, 2.73, 2.73], "Rh": [2.89, 2.98, 2.98, 3.02, 3.04]}, "next_atom_beyond_those_A": 4.15, "Voronoi_volume_A3": 13.9}, "nearest_atom_to_that_site_now_A": 2.47, "Si_to_that_A": 3.09, "over_the_lowest_form_eV": {"r²SCAN": 1.76}}, {"form": "H", "Si": {"height_A": 1.94, "neighbours_A": {"Rh": [2.31, 2.45, 2.6], "Al": [2.56, 2.59, 2.68, 2.74, 2.78, 2.79, 2.85]}, "next_atom_beyond_those_A": 3.05, "Voronoi_volume_A3": 13.8, "from_the_nearest_Rh_site_A": 0.31}, "antisites": ["Al on Rh, 4.2 Å from the empty site", "Rh on Al, 2.5 Å from the empty site"], "element_of_the_empty_site": "Rh", "emptiest_Rh_site_before_it_was_emptied": {"height_A": 3.06, "neighbours_A": {"Al": [2.5, 2.5, 2.57, 2.57, 2.62, 2.62, 2.64, 2.64], "Rh": [2.92, 2.98, 2.98, 2.98, 3.02, 3.15]}, "next_atom_beyond_those_A": 4.17, "Voronoi_volume_A3": 13.3}, "nearest_atom_to_that_site_now_A": 2.16, "Si_to_that_A": 3.24, "host_atoms_well_off_their_sites": 2, "over_the_lowest_form_eV": {"r²SCAN": 2.61}}], "main_hops": [{"hop": 1, "between_forms": ["C", "C"], "atoms_that_move_A": [["Si", 2.37]], "Si_at_the_top": {"height_A": 0.01, "neighbours_A": {"Rh": [2.52], "Al": [2.78, 2.78, 2.81, 2.81, 2.82, 2.82]}, "next_atom_beyond_those_A": 3.23, "Voronoi_volume_A3": 18.4}, "top_over_its_two_ends_eV": {"r²SCAN": [0.73, 0.73]}, "top_over_the_lowest_form_eV": {"r²SCAN": 0.87}}, {"hop": 2, "between_forms": ["C", "D"], "atoms_that_move_A": [["Rh", 2.87]], "Rh_at_the_top": {"height_A": 0.97, "neighbours_A": {"Al": [2.35, 2.39, 2.46], "Rh": [2.59], "Si": [2.63]}, "next_atom_beyond_those_A": 3.14, "Voronoi_volume_A3": 16.1}, "top_over_its_two_ends_eV": {"r²SCAN": [1.53, 1.47]}, "top_over_the_lowest_form_eV": {"r²SCAN": 1.67}}, {"hop": 3, "between_forms": ["H", "one that isn't listed"], "atoms_that_move_A": [["Si", 2.81], ["Al", 2.51], ["Rh", 1.6], ["Al", 1.39]], "Si_at_the_top": {"height_A": 1.44, "neighbours_A": {"Rh": [2.28, 2.47], "Al": [2.54, 2.69, 2.75, 2.85]}, "next_atom_beyond_those_A": 3.01, "Voronoi_volume_A3": 16.6}, "top_over_the_lowest_form_eV": {"r²SCAN": 3.7}}, {"hop": 4, "between_forms": ["E", "F"], "atoms_that_move_A": [["Si", 3.59]], "Si_at_the_top": {"height_A": 1.25, "neighbours_A": {"Rh": [2.15, 2.33], "Al": [2.18, 2.35]}, "next_atom_beyond_those_A": 2.71, "Voronoi_volume_A3": 16.1}, "top_over_its_two_ends_eV": {"r²SCAN": [3.06, 2.08]}, "top_over_the_lowest_form_eV": {"r²SCAN": 3.71}}, {"hop": 5, "between_forms": ["G", "H"], "atoms_that_move_A": [["Al", 2.59], ["Rh", 2.55]], "Al_at_the_top": {"height_A": 1.16, "neighbours_A": {"Rh": [2.38, 2.69, 2.75], "Al": [2.51, 2.71, 2.76, 3.0], "Si": [2.91]}, "next_atom_beyond_those_A": 3.06, "Voronoi_volume_A3": 17.0}, "top_over_its_two_ends_eV": {"r²SCAN": [2.03, 1.19]}, "top_over_the_lowest_form_eV": {"r²SCAN": 3.8}}], "lowest_route_along_[001]": {"hops_in_a_repeat": 9, "repeat_A": {"[001]": 2.98, "[1-30]": 0.0}, "highest_hop": 2, "migration_barrier_eV": {"r²SCAN": 1.67, "PBEsol": 1.49, "RPBE": 1.42}}, "lowest_route_along_[1-30]": {"hops_in_a_repeat": 24, "repeat_A": {"[001]": 0.0, "[1-30]": 9.42}, "highest_hop": 5, "migration_barrier_eV": {"r²SCAN": 3.8, "PBEsol": 3.59, "RPBE": 3.37}}}], "result": {"along [001]": {"migration_barrier_eV": {"r²SCAN": 1.67, "PBEsol": 1.49, "RPBE": 1.42}}, "along [1-30]": {"migration_barrier_eV": {"r²SCAN": 3.8, "PBEsol": 3.59, "RPBE": 3.37}}, "segregation_energy_eV_negative_if_bound": {"r²SCAN": -2.62, "PBEsol": -2.47, "RPBE": -2.33}, "easiest_top_over_the_lowest_state_in_the_perfect_crystal_eV": {"r²SCAN": -0.95, "PBEsol": -0.98, "RPBE": -0.91}, "with_the_segregation_energy_counted": {"about": "That difference plus the segregation energy is the change in the activation energy of the flux that this defect carries, while it's dilute and in equilibrium with the perfect crystal. A strongly bound one soon fills its sites, and then gains less. Another defect may carry more."}, "log10_rates": {"about": "The common logarithm of (kT/h) exp(−E/kT), per second, with that migration barrier as E. The prefactor is assumed, and entropies and correlation are left out, so it may be off by a few powers of ten. It's for a defect that is already there.", "at_100_C": {"easiest direction": {"r²SCAN": -9.7, "PBEsol": -7.2, "RPBE": -6.3, "spread": 3.4}}, "at_400_C": {"easiest direction": {"r²SCAN": 0.6, "PBEsol": 2.0, "RPBE": 2.5, "spread": 1.9}}}}, "structures": {"of": "Si in place of Rh, with one Rh vacancy, at the boundary, relaxed in r²SCAN", "cell_A": [[8.9356, 0.0, 0.0], [0.0, 9.419, 0.0], [0.0, 0.0, 25.4271]], "boundary_at_z_A": 12.71, "symbols": "Al Al Al Al Al Al Al Al Al Al Al Al Al Al Al Rh Rh Rh Rh Rh Rh Rh Rh Rh Al Al Al Al Al Al Al Al Al Al Al Al Al Al Al Al Al Al Al Al Al Al Al Al Al Al Al Al Al Al Al Al Al Al Al Al Al Al Al Al Al Al Al Al Al Al Al Al Al Al Al Al Al Al Al Al Al Al Al Al Al Al Al Rh Rh Rh Rh Rh Rh Rh Rh Rh Rh Rh Rh Rh Rh Rh Rh Rh Rh Rh Rh Rh Rh Rh Rh Rh Rh Rh Rh Rh Rh Rh Rh Rh Rh Rh Rh Rh Rh Rh Rh Rh Rh Rh Rh Rh Rh Rh Rh Rh Rh Rh Rh Rh Rh Rh Rh Rh Rh Rh Rh Rh Rh Rh Rh Rh Rh Rh Si", "lowest_form_A": [[1.49, 8.92, 0.0], [1.49, 6.07, 1.3], [1.49, 3.24, 1.94], [1.49, 3.24, 23.49], [1.49, 6.07, 24.12], [4.47, 8.92, 0.0], [4.47, 6.07, 1.3], [4.47, 3.24, 1.94], [4.47, 3.24, 23.49], [4.47, 6.07, 24.12], [7.45, 8.92, 0.0], [7.45, 6.07, 1.3], [7.45, 3.24, 1.94], [7.45, 3.24, 23.49], [7.45, 6.07, 24.12], [0.0, 4.36, 0.0], [0.0, 1.32, 1.29], [0.0, 1.32, 24.13], [2.98, 4.36, 0.0], [2.98, 1.32, 1.29], [2.98, 1.32, 24.13], [5.96, 4.36, 0.0], [5.96, 1.32, 1.29], [5.96, 1.32, 24.13], [1.49, 0.44, 3.06], [1.49, 7.05, 3.96], [1.49, 4.18, 4.94], [1.49, 1.39, 5.89], [1.49, 7.98, 6.83], [1.49, 5.19, 7.71], [1.49, 2.32, 8.73], [1.49, 8.85, 9.85], [1.49, 6.08, 10.42], [1.49, 3.36, 11.4], [1.49, 0.65, 12.71], [1.49, 3.39, 14.02], [1.49, 6.19, 14.78], [1.49, 9.01, 15.74], [1.49, 2.39, 16.69], [1.49, 5.24, 17.67], [1.49, 8.02, 18.58], [1.49, 1.44, 19.56], [1.49, 4.22, 20.48], [1.49, 7.07, 21.46], [1.49, 0.46, 22.37], [4.47, 0.44, 3.06], [4.47, 7.05, 3.96], [4.47, 4.18, 4.94], [4.46, 1.39, 5.89], [4.48, 7.99, 6.83], [4.48, 5.19, 7.74], [4.47, 2.31, 8.74], [4.42, 8.92, 9.73], [4.45, 6.17, 10.73], [4.46, 3.34, 11.41], [4.45, 0.57, 12.71], [4.48, 3.4, 14.02], [4.49, 6.22, 14.65], [4.48, 9.02, 15.79], [4.47, 2.39, 16.7], [4.47, 5.24, 17.67], [4.47, 8.02, 18.6], [4.47, 1.44, 19.56], [4.47, 4.22, 20.48], [4.47, 7.07, 21.46], [4.47, 0.46, 22.37], [7.45, 0.44, 3.06], [7.45, 7.05, 3.96], [7.45, 4.18, 4.94], [7.45, 1.39, 5.89], [7.44, 7.99, 6.83], [7.44, 5.19, 7.74], [7.44, 2.31, 8.74], [7.49, 8.92, 9.73], [7.46, 6.17, 10.73], [7.45, 3.34, 11.41], [7.46, 0.57, 12.71], [7.44, 3.4, 14.02], [7.43, 6.22, 14.65], [7.44, 9.02, 15.79], [7.44, 2.39, 16.7], [7.45, 5.24, 17.67], [7.44, 8.02, 18.6], [7.45, 1.44, 19.56], [7.45, 4.22, 20.48], [7.45, 7.07, 21.46], [7.45, 0.46, 22.37], [0.0, 7.96, 2.08], [-0.0, 5.09, 3.05], [0.0, 2.33, 4.02], [0.0, 8.92, 4.96], [-0.0, 6.09, 5.83], [-0.0, 3.27, 6.84], [0.0, 0.44, 7.79], [-0.02, 7.07, 8.68], [-0.02, 4.28, 9.61], [0.02, 1.41, 10.63], [0.02, 5.16, 12.72], [0.0, 8.16, 13.9], [-0.01, 1.49, 14.8], [-0.0, 4.34, 15.78], [-0.0, 7.1, 16.71], [0.0, 0.5, 17.67], [0.0, 3.32, 18.58], [0.0, 6.14, 19.57], [0.0, 8.95, 20.47], [0.0, 2.36, 21.41], [0.0, 5.11, 22.37], [-0.0, 7.97, 23.35], [2.98, 7.96, 2.08], [2.98, 5.09, 3.05], [2.98, 2.34, 4.02], [2.98, 8.92, 4.96], [2.98, 6.09, 5.83], [2.98, 3.27, 6.84], [2.97, 0.44, 7.79], [3.0, 7.07, 8.68], [3.0, 4.28, 9.61], [2.96, 1.41, 10.63], [2.96, 5.16, 12.73], [2.98, 8.16, 13.9], [2.99, 1.49, 14.8], [2.98, 4.34, 15.78], [2.99, 7.1, 16.71], [2.98, 0.5, 17.67], [2.98, 3.32, 18.58], [2.98, 6.14, 19.57], [2.98, 8.95, 20.47], [2.98, 2.36, 21.41], [2.98, 5.11, 22.37], [2.98, 7.96, 23.35], [5.96, 7.96, 2.08], [5.96, 5.1, 3.06], [5.96, 2.34, 4.03], [5.96, 8.92, 4.95], [5.96, 6.1, 5.86], [5.96, 3.28, 6.85], [5.96, 0.45, 7.78], [5.96, 7.05, 8.71], [5.96, 4.26, 9.64], [5.96, 1.4, 10.66], [5.96, 8.03, 11.43], [5.96, 5.11, 12.68], [5.96, 8.15, 13.99], [5.96, 1.5, 14.81], [5.96, 4.35, 15.78], [5.96, 7.1, 16.73], [5.96, 0.51, 17.68], [5.96, 3.33, 18.58], [5.96, 6.13, 19.57], [5.96, 8.95, 20.48], [5.96, 2.37, 21.41], [5.96, 5.11, 22.37], [5.96, 7.97, 23.35], [1.49, 7.27, 12.4]], "top_of_the_easiest_route_A": [[1.49, 8.92, 0.0], [1.49, 6.07, 1.3], [1.49, 3.24, 1.94], [1.49, 3.24, 23.49], [1.49, 6.07, 24.12], [4.47, 8.92, 0.0], [4.47, 6.07, 1.3], [4.47, 3.24, 1.94], [4.47, 3.24, 23.49], [4.47, 6.07, 24.12], [7.45, 8.92, 0.0], [7.45, 6.07, 1.3], [7.45, 3.24, 1.94], [7.45, 3.24, 23.49], [7.45, 6.07, 24.12], [0.0, 4.36, 0.0], [0.0, 1.32, 1.29], [0.0, 1.32, 24.13], [2.98, 4.36, 0.0], [2.98, 1.32, 1.29], [2.98, 1.32, 24.13], [5.96, 4.36, 0.0], [5.96, 1.32, 1.29], [5.96, 1.32, 24.13], [1.47, 0.44, 3.06], [1.46, 7.04, 3.97], [1.46, 4.18, 4.95], [1.45, 1.39, 5.88], [1.44, 7.97, 6.84], [1.44, 5.18, 7.76], [1.44, 2.31, 8.75], [1.37, 8.96, 9.62], [1.35, 6.0, 10.63], [1.43, 3.3, 11.42], [1.42, 0.72, 12.83], [1.55, 3.4, 14.03], [1.55, 6.27, 14.6], [1.54, 8.98, 15.67], [1.55, 2.4, 16.7], [1.55, 5.25, 17.66], [1.54, 8.03, 18.58], [1.53, 1.44, 19.55], [1.52, 4.23, 20.48], [1.52, 7.07, 21.46], [1.51, 0.46, 22.37], [4.45, 0.44, 3.06], [4.44, 7.04, 3.97], [4.43, 4.18, 4.95], [4.43, 1.39, 5.88], [4.41, 7.97, 6.86], [4.41, 5.19, 7.78], [4.4, 2.29, 8.76], [4.36, 8.91, 9.77], [4.36, 6.22, 10.83], [4.4, 3.3, 11.42], [4.49, 0.5, 12.72], [4.52, 3.39, 14.03], [4.57, 6.2, 14.65], [4.58, 9.01, 15.78], [4.52, 2.39, 16.7], [4.52, 5.26, 17.66], [4.52, 8.03, 18.58], [4.51, 1.44, 19.55], [4.5, 4.23, 20.48], [4.5, 7.08, 21.46], [4.48, 0.46, 22.37], [7.43, 0.44, 3.06], [7.42, 7.04, 3.97], [7.41, 4.18, 4.95], [7.4, 1.39, 5.88], [7.39, 7.97, 6.84], [7.38, 5.18, 7.75], [7.37, 2.31, 8.74], [7.43, 8.94, 9.68], [7.35, 6.07, 10.63], [7.37, 3.32, 11.41], [7.42, 0.69, 12.75], [7.49, 3.4, 14.03], [7.54, 6.19, 14.72], [7.6, 9.02, 15.74], [7.5, 2.41, 16.71], [7.51, 5.25, 17.67], [7.51, 8.03, 18.58], [7.49, 1.44, 19.55], [7.48, 4.22, 20.48], [7.47, 7.07, 21.46], [7.46, 0.46, 22.36], [-0.01, 7.96, 2.08], [-0.01, 5.09, 3.05], [-0.03, 2.33, 4.02], [-0.04, 8.92, 4.96], [-0.04, 6.08, 5.84], [-0.05, 3.27, 6.85], [-0.06, 0.45, 7.76], [-0.07, 7.04, 8.69], [-0.08, 4.26, 9.62], [-0.09, 1.41, 10.65], [-0.03, 5.07, 12.71], [0.06, 1.52, 14.83], [0.06, 4.38, 15.78], [0.09, 7.12, 16.69], [0.07, 0.51, 17.65], [0.05, 3.33, 18.58], [0.04, 6.14, 19.57], [0.04, 8.95, 20.46], [0.03, 2.37, 21.4], [0.01, 5.11, 22.37], [0.01, 7.97, 23.35], [2.97, 7.96, 2.08], [2.96, 5.09, 3.06], [2.95, 2.34, 4.03], [2.95, 8.91, 4.97], [2.93, 6.09, 5.88], [2.93, 3.27, 6.86], [2.93, 0.44, 7.78], [2.9, 7.05, 8.79], [2.92, 4.26, 9.66], [2.89, 1.36, 10.69], [1.9, 7.99, 11.75], [2.96, 5.09, 12.69], [3.17, 8.12, 14.0], [3.04, 1.49, 14.8], [3.04, 4.35, 15.78], [3.05, 7.1, 16.71], [3.03, 0.51, 17.66], [3.03, 3.34, 18.58], [3.02, 6.14, 19.56], [3.01, 8.95, 20.47], [3.01, 2.37, 21.4], [2.99, 5.12, 22.36], [2.99, 7.97, 23.35], [5.94, 7.96, 2.08], [5.94, 5.1, 3.06], [5.93, 2.34, 4.03], [5.92, 8.91, 4.96], [5.91, 6.1, 5.87], [5.9, 3.27, 6.86], [5.89, 0.44, 7.77], [5.89, 7.04, 8.72], [5.88, 4.25, 9.64], [5.88, 1.39, 10.66], [6.03, 8.02, 11.42], [5.94, 5.06, 12.68], [6.21, 8.11, 13.98], [6.03, 1.49, 14.81], [6.01, 4.35, 15.79], [6.04, 7.11, 16.71], [6.02, 0.51, 17.67], [6.0, 3.33, 18.58], [6.0, 6.14, 19.56], [5.99, 8.95, 20.47], [5.98, 2.37, 21.4], [5.97, 5.12, 22.36], [5.97, 7.97, 23.35], [-0.57, 7.52, 12.53]]}, "notes_on_the_results": {"doubts": ["For Si in place of Rh, with one Rh vacancy, at the boundary: its route along [1-30] passes a form with an atom on another element's site, and such routes weren't sought systematically."]}, "run_times": ["search for forms and paths on the learned potential PET-MAD, 2 runs (155 atoms): 38 to 3,465 s each on 16 vCPUs (AMD EPYC, AMD EPYC 9755).", "force constants on the learned potential PET-MAD, from which DFT's optimiser starts, 18 runs (155 atoms): 38 to 283 s each on 8 vCPUs (AMD EPYC, AMD EPYC 9755, Intel Xeon).", "r²SCAN relaxations of forms, paths and saddles in the DFT code, 20 runs (155 atoms): 13 to 230 s each on one H100.", "search for forms and paths on the learned potential PET-MAD, 15 runs (127 to 155 atoms): 3 to 1,711 s each on 8 vCPUs (AMD EPYC, AMD EPYC 9755, Intel Xeon).", "r²SCAN single point, with a search for lower electronic states, in the DFT code, 18 runs (127 to 155 atoms): 31 to 51 s each on one H100.", "PBEsol stresses of the perfect crystal, for its lattice, in the DFT code (2 atoms): 10 s on 16 vCPUs (AMD EPYC).", "PBEsol single point, with a search for lower electronic states, in the DFT code, 7 runs (127 to 155 atoms): 17 to 33 s each on one H100.", "RPBE stresses of the perfect crystal, for its lattice, in the DFT code (2 atoms): 8 s on 16 vCPUs (AMD EPYC).", "RPBE single point, with a search for lower electronic states, in the DFT code, 7 runs (127 to 155 atoms): 18 to 29 s each on one H100.", "r²SCAN single point, with a search for lower electronic states, in the DFT code (156 atoms): 38 s on one H200.", "PBEsol single point, with a search for lower electronic states, in the DFT code (156 atoms): 18 s on one H200.", "RPBE single point, with a search for lower electronic states, in the DFT code (156 atoms): 21 s on one H200.", "r²SCAN relaxations of forms, paths and saddles in the DFT code, 5 runs (127 atoms): 200 to 1,074 s each on 8 vCPUs (AMD EPYC, AMD EPYC 9755).", "r²SCAN single point, with a search for lower electronic states, in the DFT code (128 atoms): 207 s on 16 vCPUs (AMD EPYC).", "PBEsol single point, with a search for lower electronic states, in the DFT code (128 atoms): 87 s on 16 vCPUs (AMD EPYC).", "RPBE single point, with a search for lower electronic states, in the DFT code (128 atoms): 80 s on 16 vCPUs (AMD EPYC)."]}